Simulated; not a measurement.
{"formula": "Fr3RhF6", "space_group": "Fm-3m", "property": "orbital make-up of the electronic states", "method": {"name": "r²SCAN, with Löwdin's projections of the states", "program": "our DFT code", "known_error": "In our tests on 61 crystals, our DFT code and VASP agreed within 0.05 eV on a centre and 1 point on a share nine times in ten, but another choice of orbitals often changes a share by 10 to 60% of itself, and typically moves a centre by 0.1 eV, or by 0.3 for an early metal's d and 0.7 for a metal's p."}, "notes": ["Our DFT code projects the states on free atoms' orbitals, made orthogonal by Löwdin's method, and our own script averages over energy, so counts and shares are approximate.", "A shell's centre is the mean energy of the middle 80% of its filled states, over all its element's atoms, and its marks are the means around their 10% and 90% points. Its count includes its share of the bonds, so a formally empty shell has one too.", "What a shell has below the lowest energy that is counted, as in the 2s bands of N, O and F, is left out, so its count can be short.", "Energies are from the valence-band top, and states are counted down to −12 eV. A shell may have gaps between its marks, so its centre is a mean and needn't be a level. Weight in a distant band can pull a mark far out, and the centre too.", "The shares of the highest filled and the lowest empty state are means over any states that are degenerate with them. Those within 0.3 eV can differ, since a flatter band nearby can outweigh that state.", "The rest of the states lies in shells that aren't named, such as most elements' outer s, or in no orbital, as between the atoms. Most metals' empty p shells aren't projected on, so their neighbours' counts and shares take in part of that weight.", "The values leave out spin–orbit coupling.", "The remaining notes are on the crystal's structure and ground state.", "Nearly all the compounds of Fr from which the hull is built are copies of like elements' compounds, so a missing competing phase is likelier than usual.", "In our tests on compounds of Rh, Ir, Pd, Pt or Au with oxygen or a halogen, the gap in r²SCAN was typically 30 to 50% narrower than HSE06's, which may itself be too wide.", "With spin–orbit coupling a gap in r²SCAN is usually too narrow, so it needn't be nearer the real one than the gap without."], "structure": {"cell": {"a": 9.657}, "sites": [["Fr", "4a", 0, 0, 0], ["Fr", "8c", 0.25, 0.25, 0.25], ["Rh", "4b", 0.5, 0.5, 0.5], ["F", "24e", 0.2943, 0, 0]], "relaxed_in": "r²SCAN", "starting_structure": "a guess, made by putting other elements into another crystal's structure, with its cell estimated from like compounds, by learned potentials and a fit to DFT's volumes"}, "values": {"filled_shells": {"Rh 4d": {"electrons_per_atom": 7.1, "centre_eV": -1.66, "lower_mark_eV": -5.6, "upper_mark_eV": 0.0}, "F 2p": {"electrons_per_atom": 5.7, "centre_eV": -3.96, "lower_mark_eV": -5.8, "upper_mark_eV": -2.8}}, "shares_within_0.3_eV_of_the_valence_band_top_percent": {"Rh 4d": 75, "F 2p": 24, "the rest": 2}, "shares_within_0.3_eV_of_the_conduction_band_bottom_percent": {"Rh 4d": 66, "F 2p": 28, "the rest": 6}, "shares_of_the_highest_filled_state_percent": {"Rh 4d": 75, "F 2p": 24, "the rest": 1}, "shares_of_the_lowest_empty_state_percent": {"Rh 4d": 66, "F 2p": 24, "the rest": 10}}, "ground_state": {"method": "r²SCAN", "program": "our DFT code", "energy_above_hull_meV_per_atom": 0, "magnetic_order": "none"}, "run_times": {"this_property": ["Our DFT code, r²SCAN single point with density of states (10 atoms, 5×5×5 k-mesh, 10×10×10 k-mesh for the density of states): 7 s on 16 vCPUs (Intel Xeon)."]}}